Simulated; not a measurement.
{"material": "Fm-3m InTe(111) on P6₃/m Sr₃GaN₃(0001)", "family": "metals on semiconductors and insulators", "design": {"substrate": "Sr3GaN3", "film": "InTe", "fit": 1}, "method": "One abrupt interface between two stoichiometric slabs in vacuum, at 0 K, with the film strained to the substrate. Indices are on the axes of each space group's standard setting. Each crystal was relaxed beforehand in r²SCAN+rVV10 in VASP. The learned potential PET-MAD ranked its faces and endings, and with D3 chose the arrangement, and but for magnetic metals and some other magnets set the film's thinning and inner displacements and each slab's far face, which DFT holds as they are. r²SCAN+rVV10 in our DFT code (PAW, 480 eV, dipole correction) relaxed up to 6 Å on each side of the interface, and the same atoms of each slab alone, for up to three pairs of endings. The values are those of the pair with the highest work of separation less the cost of its two cuts, which is the potential's less what the bare slabs gain in DFT. Band edges are those of the unstrained bulk crystals in HSE06, plus any spin–orbit shift from r²SCAN in VASP, lined up by the atoms' potentials in each slab's middle, and followed to the interface along any field there.", "check_against_measurements": {"summary": "The barriers were compared with published measurements on 249 pairs, whatever face was measured and with a pair's two barriers related by its measured gap, and were 0.45 eV off for electrons and 0.53 for holes (root mean square), with the largest misses on wide gaps. Their differences between two substrates under one metal beat predicting none, though for electrons only narrowly without the gaps of over 5 eV, but those between two metals on one substrate didn't: they were 0.44 eV off against 0.38, though 70% of those measured at 0.2 eV or more had the right sign. The works were compared with those of 62 pairs, mostly from liquid drops on ceramics or glass and then raised by 28% (the median by which the solid metals' calculated surface energies exceed their liquids' measured surface tensions), and were 0.76 J/m² too high on average, most of all on nitrides, SiC and diamond, and their differences were worse than predicting none (1.04 against 0.54 J/m²). The dipole is unchecked. Where two metals' barriers were calculated to differ by 0.65 eV or more, the measured difference was typically a third of that, so a ranking of metals is the calculation's, and may not hold in real contacts. The 25 electron barriers that were calculated at 0.6 eV or less, with 1.5 eV or more for holes, were 0.5 eV too low on average. About a fifth of the library was added after this comparison: most of its magnets, ordered alloys and semimetals, every crystal of over 24 atoms, and those with Pr, Nd or a noble gas. Eleven electron barriers with those metals, seven of them Cr's, were then 0.77 eV off, or 0.43 without Cr on BN, which was 2.2 eV too low. Three more were stopped unfinished.", "properties": {"electron barrier": {"bar": "missed, with an error in a change of substrate of 0.63 eV, against a bar of 0.40 and 1.31 for predicting no change", "least_change_taken_as_resolved": "0.65 eV"}, "hole barrier": {"bar": "missed, with an error in a change of substrate of 0.80 eV, against a bar of 0.40 and 1.71 for predicting no change", "least_change_taken_as_resolved": "0.8 eV"}}, "failed": {"a barrier's change between two metals on one substrate": "an error of 0.44 eV, against a bar of 0.40 and 0.38 for predicting no change", "work of separation": "an error in a change of 1.04 J/m², against a bar of 0.45 and 0.54 for predicting no change"}}, "known_limit": "Against measurements of liquid metals on crystals with a gap, this method's works of separation did worse than predicting no change. They are those of ideal, clean faces, and can be many times the measured ones, above all on diamond, SiC and nitrides.", "warnings": ["Nothing tests how far the two crystals would react in time, or whether this interface could be grown. Other faces, endings or oxygen contents can give very different values."], "caution": "Some of these results are doubtful; see the notes after them.", "substrate": {"formula": "Sr3GaN3", "space_group": "P6_3/m", "lattice_lengths_A": [7.549, 7.549, 5.401], "face": "(0001)", "cells_in_the_ending": 1, "outer_planes_before_relaxing": "Sr₃GaN₃, Sr₃GaN₃ at 2.7 Å", "on_the_relaxed_bare_face": "each element's outermost atom lies at a depth of 0.0 Å for Ga, 0.1 Å for Sr and 0.2 Å for N", "hse06_gap_eV": 1.42, "r2scan_rvv10_gap_without_spin_orbit_coupling_eV": 0.83, "spin_orbit_coupling_included": true, "bare_ionisation_energy_eV": 4.11, "bare_electron_affinity_eV": 2.69}, "film": {"formula": "InTe", "space_group": "Fm-3m", "lattice_lengths_A": [6.197, 6.197, 6.197], "face": "(111)", "cells_in_the_ending": 1, "outer_planes_before_relaxing": "In, Te at 1.8 Å", "on_the_relaxed_bare_face": "each element's outermost atom lies at a depth of 0.0 Å for In and 1.9 Å for Te", "note": "The lattice lengths are the unstrained crystal's, and the bare levels the strained film's.", "bare_work_function_eV": 4.12}, "fit": "3 cells of InTe(111) on 1 of Sr₃GaN₃(0001), with [11-2] along [11-20], in 49.3 Å² and 87 atoms; the film is strained by −0.5% and −0.5% in the plane and +0.7% along its normal", "values": {"electron_barrier_eV": -0.21, "hole_barrier_eV": 1.63, "work_of_separation_J_per_m2": 0.64, "shortest_distance_across_A": 2.18, "interface_dipole_eV": 1.64}, "standard_errors": {"work_of_separation_J_per_m2": 0.01, "electron_barrier_eV": 0.53, "hole_barrier_eV": 0.53, "interface_dipole_eV": 0.21, "shortest_distance_across_A": 0.41}, "definitions": {"electron_barrier_eV": "The substrate's conduction edge less the Fermi level.", "hole_barrier_eV": "The Fermi level less the substrate's valence edge.", "work_of_separation_J_per_m2": "The energy to part the interface into two relaxed slabs, with the film still strained.", "shortest_distance_across_A": "The shortest distance between an atom of the substrate and one of the film.", "interface_dipole_eV": "How far joining raises the film's levels against the substrate's, from where a common vacuum level puts them.", "standard_errors": "Rough allowances for tied endings, a field in a slab, charge in r²SCAN's bands or a semimetal's gap on the k-mesh. They aren't statistical, and leave out the method's own error."}, "search": ["the learned potential PET-MAD, with D3's dispersion, relaxed 32 placings of 2 pairs of endings, and has a work of separation of 0.71 J/m² for this one", "Sr₃GaN₃ ends, before relaxing and in one cell of its face, in Sr₃GaN₃, Sr₃GaN₃ at 2.7 Å", "InTe ends, before relaxing and in one cell of its face, in In, Te at 1.8 Å"], "other_endings": ["in the same DFT with InTe ending in Te, In at 1.8 Å, which ranks 0.03 J/m² behind: electron barrier 0.76 eV, hole barrier 0.66 eV, dipole +1.54 eV and work of separation 0.62 J/m², with a bare work function of 4.99 eV for InTe and Te–Ga nearest across (its joined cell's furthest atom, of Te, moved 0.33 Å)", "another pair of endings ties with the first, in this ranking or in the potential's alone, so its values could have come first"], "bonding": "shortest distance across 2.18 Å (In–N, the film's atom first); contacts within 1.17 times their covalent radii and 0.7 Å of both atoms' shortest: In–N 2.0 per nm² at 2.18 Å, In–Sr 8.1 per nm² at 3.29–3.51 Å", "structure": {"cell_A": [[7.549, 0.0, 0.0], [-3.774, 6.537, 0.0], [0.0, 0.0, 50.4]], "symbols": "Sr Sr Sr Ga N N N Sr Sr Sr Ga N N N Sr Sr Sr Ga N N N Sr Sr Sr Ga N N N Sr Sr Sr Ga N N N Sr Sr Sr Ga N N N Sr Sr Sr Ga N N N Sr Sr Sr Ga N N N Sr Sr Sr Ga N N N Te In Te In Te In Te In Te In Te In Te In Te In Te In Te In Te In Te In", "substrate_atoms": 63, "positions_from_the_learned_potential_A": [[-2.22, 4.7, 6.91], [1.41, 6.11, 6.91], [0.81, 2.26, 6.91], [3.77, 2.18, 6.76], [2.89, 3.89, 6.92], [5.69, 2.08, 6.92], [2.72, 0.56, 6.92], [5.91, 1.87, 9.56], [2.44, 0.48, 9.56], [2.97, 4.19, 9.56], [-0.0, 4.36, 9.52], [0.78, 2.62, 9.53], [-1.9, 4.55, 9.53], [1.12, 5.91, 9.53], [-2.15, 4.68, 12.25], [1.35, 6.06, 12.25], [0.8, 2.34, 12.25], [3.77, 2.18, 12.25], [2.97, 3.91, 12.25], [5.68, 2.01, 12.25], [2.68, 0.62, 12.25], [5.92, 1.86, 14.95], [2.42, 0.48, 14.95], [2.98, 4.2, 14.95], [-0.0, 4.36, 14.95], [0.8, 2.62, 14.95], [-1.9, 4.53, 14.95], [1.1, 5.92, 14.95], [-2.15, 4.68, 17.65], [1.35, 6.06, 17.65], [0.8, 2.34, 17.65], [3.77, 2.18, 17.65], [2.97, 3.91, 17.65], [5.68, 2.01, 17.65], [2.68, 0.62, 17.65], [5.92, 1.86, 20.35], [2.42, 0.48, 20.35], [2.98, 4.2, 20.35], [-0.0, 4.36, 20.35], [0.8, 2.62, 20.35], [-1.9, 4.53, 20.35], [1.1, 5.92, 20.35], [-2.15, 4.68, 23.05], [1.35, 6.06, 23.05], [0.8, 2.34, 23.05], [3.77, 2.18, 23.05], [2.97, 3.91, 23.05], [5.68, 2.01, 23.05], [2.68, 0.62, 23.05], [5.89, 1.88, 25.64], [2.39, 0.49, 25.74], [2.99, 4.21, 25.75], [0.0, 4.37, 25.81], [0.73, 2.61, 25.81], [-1.9, 4.51, 25.84], [1.12, 5.93, 25.78], [-2.15, 4.83, 28.48], [1.47, 6.14, 28.42], [0.83, 2.34, 28.47], [3.7, 2.28, 28.54], [2.95, 3.98, 28.29], [5.58, 2.19, 29.09], [2.78, 0.68, 28.26], [5.9, 0.04, 43.64], [0.87, 0.04, 42.25], [3.4, 4.42, 40.15], [5.91, 0.06, 38.48], [0.88, 0.06, 36.67], [3.4, 4.37, 34.83], [5.89, 0.01, 32.83], [0.81, 0.07, 31.13], [2.13, 2.22, 43.64], [4.64, 2.22, 42.25], [3.4, 0.06, 40.15], [2.14, 2.24, 38.48], [4.65, 2.24, 36.67], [3.39, 0.09, 34.84], [2.31, 2.26, 32.48], [5.07, 2.21, 31.19], [-1.65, 4.4, 43.64], [0.87, 4.4, 42.25], [-0.38, 2.24, 40.15], [-1.64, 4.41, 38.48], [0.88, 4.41, 36.67], [-0.31, 2.24, 34.79], [-1.67, 4.45, 32.79], [0.82, 4.45, 31.16]], "relaxed_positions_A": [[-2.22, 4.7, 6.91], [1.41, 6.11, 6.91], [0.81, 2.26, 6.91], [3.77, 2.18, 6.76], [2.89, 3.89, 6.92], [5.69, 2.08, 6.92], [2.72, 0.56, 6.92], [5.91, 1.87, 9.56], [2.44, 0.48, 9.56], [2.97, 4.19, 9.56], [-0.0, 4.36, 9.52], [0.78, 2.62, 9.53], [-1.9, 4.55, 9.53], [1.12, 5.91, 9.53], [-2.15, 4.68, 12.25], [1.35, 6.06, 12.25], [0.8, 2.34, 12.25], [3.77, 2.18, 12.25], [2.97, 3.91, 12.25], [5.68, 2.01, 12.25], [2.68, 0.62, 12.25], [5.92, 1.86, 14.95], [2.42, 0.48, 14.95], [2.98, 4.2, 14.95], [0.0, 4.36, 14.95], [0.8, 2.62, 14.95], [-1.9, 4.53, 14.95], [1.1, 5.92, 14.95], [-2.15, 4.68, 17.65], [1.35, 6.06, 17.65], [0.8, 2.34, 17.65], [3.77, 2.18, 17.65], [2.97, 3.91, 17.65], [5.68, 2.01, 17.65], [2.68, 0.62, 17.65], [5.92, 1.86, 20.35], [2.42, 0.48, 20.35], [2.98, 4.2, 20.35], [0.0, 4.36, 20.35], [0.8, 2.62, 20.35], [-1.9, 4.53, 20.35], [1.1, 5.92, 20.35], [-2.15, 4.68, 23.05], [1.35, 6.06, 23.05], [0.8, 2.34, 23.05], [3.77, 2.18, 23.05], [2.97, 3.91, 23.05], [5.68, 2.01, 23.05], [2.68, 0.62, 23.05], [5.87, 1.9, 25.68], [2.42, 0.49, 25.74], [2.98, 4.2, 25.75], [0.01, 4.37, 25.8], [0.73, 2.6, 25.79], [-1.89, 4.52, 25.81], [1.12, 5.92, 25.75], [-2.15, 4.83, 28.5], [1.48, 6.13, 28.44], [0.83, 2.34, 28.47], [3.73, 2.28, 28.5], [2.97, 3.97, 28.26], [5.62, 2.19, 29.02], [2.82, 0.67, 28.23], [5.87, 0.04, 43.63], [0.84, 0.04, 42.23], [3.36, 4.41, 40.14], [5.88, 0.05, 38.46], [0.85, 0.05, 36.66], [3.36, 4.36, 34.85], [5.88, 0.0, 32.85], [0.76, 0.06, 31.14], [2.1, 2.22, 43.63], [4.61, 2.22, 42.23], [3.36, 0.05, 40.14], [2.11, 2.23, 38.46], [4.62, 2.23, 36.66], [3.34, 0.11, 34.82], [2.28, 2.25, 32.46], [5.08, 2.21, 31.14], [-1.68, 4.4, 43.63], [0.84, 4.4, 42.23], [-0.41, 2.23, 40.14], [-1.67, 4.41, 38.46], [0.85, 4.41, 36.66], [-0.31, 2.24, 34.77], [-1.68, 4.46, 32.82], [0.77, 4.46, 31.18]], "largest_force_eV_per_A": 0.031}, "notes_on_the_results": {"warnings": ["The Fermi level has reached r²SCAN's own conduction band, whose carriers hold it back, so the barriers are less sure. The edges are read just behind the relaxed atoms.", "A negative barrier's size isn't reliable, since the edges were corrected after the charge had settled, and the k-mesh misses the band's extremum. It means that there is little or no barrier, and that the other is about the gap."]}, "run_times": ["structure search with the learned potential PET-MAD and D3 (87 atoms): 145 s on 16 vCPUs (Intel Xeon).", "r²SCAN+rVV10 potentials and edges of a bulk crystal in our DFT code (14 atoms): 10 s on 16 vCPUs (AMD EPYC).", "HSE06 band edges of a bulk crystal in our DFT code (14 atoms): 19 s on 16 vCPUs (AMD EPYC).", "r²SCAN+rVV10 relaxation of a slab in our DFT code, 5 runs (24 to 87 atoms): 71 to 744 s each on 16 vCPUs (Intel Xeon).", "r²SCAN+rVV10 single point of a slab in our DFT code, 5 runs (24 to 87 atoms): 55 to 409 s each on 16 vCPUs (AMD EPYC, Intel Xeon)."]}